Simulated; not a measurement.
{"series": "Selective deposition: Mo(CO)₆ [hexacarbonylmolybdenum] on a layer of thiophene on each surface", "what_changes": "the surface", "about": "These values are gathered from the members' own records, and the series may have further members that aren't given here. A pair of members is compared in the methods that have both. The methods disagree on it if two put it in opposite orders, each by more than any stated margin, and it's otherwise too close to tell if one is within that margin. Signs are counted likewise. A percentage is null where the mean size is within the margin. Agreement between methods doesn't show that they're right.", "quantities": [{"quantity": "the whole precursor's adsorption energy on the full layer, in eV", "methods_and_checks": ["Plane-wave PAW DFT on slabs in the DFT code. Learned potentials proposed the structures, r²SCAN+rVV10 converged them, and any other method is a single point on those. Energies have no zero-point terms. Each member has the fastest of its searched reactions, by transition-state theory at 250 °C and 10 Pa, so the sort can change along the series. A product can fall back until its by-product leaves, or until a further step uses it up, which is assumed to take a second. An H atom that splits off an arriving molecule on a metal is assumed not to return. The layer is one packing in a small periodic cell, on an ideal slab, and a missing molecule repeats in every cell. A real layer has a range of gaps, and boundaries and dirt, and can spread aside to make room. A co-reactant can also change it, as by hydrolysing a silane's remaining ligands. So these numbers don't say whether a real film grows. No barrier in a layer has been checked against a measurement. Forty cases on layers were searched again, from another seed and with twice the effort. In r²SCAN+rVV10, 76 bound states moved by 0.06 eV on average (5% of the binding), and three were lower by 0.2 to 0.9 eV. 126 reactions' tops moved by 0.15 eV (13% of their mean distance from the gas's level): 12 were lower by 0.2 to 1.3 eV, and 14 higher by 0.2 to 1.0. So the fastest rate at 250 °C moved over a hundredfold on 17 of 75 faces. Both searches share their potentials and their rules for sites, and can miss the same path. These are calculated steps on ideal slabs, and no forecast of whether or where a film grows, even where the methods agree. A rule that we built on such steps called 22 of 50 published cases of selective deposition rightly (44%), where always saying “no selectivity” gets 25."], "members": [{"member": "bare TiN(100)", "r²SCAN+rVV10": -0.62, "rev-vdW-DF2": -0.38, "optB88-vdW": -0.67}, {"member": "bare W(110)", "r²SCAN+rVV10": -0.61, "rev-vdW-DF2": -0.49, "optB88-vdW": -0.7}]}, {"quantity": "the whole precursor's adsorption energy on the layer with one molecule missing, in eV", "methods_and_checks": ["Plane-wave PAW DFT on slabs in the DFT code. Learned potentials proposed the structures, r²SCAN+rVV10 converged them, and any other method is a single point on those. Energies have no zero-point terms. Each member has the fastest of its searched reactions, by transition-state theory at 250 °C and 10 Pa, so the sort can change along the series. A product can fall back until its by-product leaves, or until a further step uses it up, which is assumed to take a second. An H atom that splits off an arriving molecule on a metal is assumed not to return. The layer is one packing in a small periodic cell, on an ideal slab, and a missing molecule repeats in every cell. A real layer has a range of gaps, and boundaries and dirt, and can spread aside to make room. A co-reactant can also change it, as by hydrolysing a silane's remaining ligands. So these numbers don't say whether a real film grows. No barrier in a layer has been checked against a measurement. Forty cases on layers were searched again, from another seed and with twice the effort. In r²SCAN+rVV10, 76 bound states moved by 0.06 eV on average (5% of the binding), and three were lower by 0.2 to 0.9 eV. 126 reactions' tops moved by 0.15 eV (13% of their mean distance from the gas's level): 12 were lower by 0.2 to 1.3 eV, and 14 higher by 0.2 to 1.0. So the fastest rate at 250 °C moved over a hundredfold on 17 of 75 faces. Both searches share their potentials and their rules for sites, and can miss the same path. These are calculated steps on ideal slabs, and no forecast of whether or where a film grows, even where the methods agree. A rule that we built on such steps called 22 of 50 published cases of selective deposition rightly (44%), where always saying “no selectivity” gets 25."], "members": [{"member": "bare TiN(100)", "r²SCAN+rVV10": -1.11, "rev-vdW-DF2": -0.77, "optB88-vdW": -1.14}, {"member": "bare W(110)", "r²SCAN+rVV10": -0.62, "rev-vdW-DF2": -0.46, "optB88-vdW": -0.67}]}, {"quantity": "the energy of the fastest reaction's top on the layer with one molecule missing, from the reactants, in eV", "methods_and_checks": ["Plane-wave PAW DFT on slabs in the DFT code. Learned potentials proposed the structures, r²SCAN+rVV10 converged them, and any other method is a single point on those. Energies have no zero-point terms. Each member has the fastest of its searched reactions, by transition-state theory at 250 °C and 10 Pa, so the sort can change along the series. A product can fall back until its by-product leaves, or until a further step uses it up, which is assumed to take a second. An H atom that splits off an arriving molecule on a metal is assumed not to return. The layer is one packing in a small periodic cell, on an ideal slab, and a missing molecule repeats in every cell. A real layer has a range of gaps, and boundaries and dirt, and can spread aside to make room. A co-reactant can also change it, as by hydrolysing a silane's remaining ligands. So these numbers don't say whether a real film grows. No barrier in a layer has been checked against a measurement. Forty cases on layers were searched again, from another seed and with twice the effort. In r²SCAN+rVV10, 76 bound states moved by 0.06 eV on average (5% of the binding), and three were lower by 0.2 to 0.9 eV. 126 reactions' tops moved by 0.15 eV (13% of their mean distance from the gas's level): 12 were lower by 0.2 to 1.3 eV, and 14 higher by 0.2 to 1.0. So the fastest rate at 250 °C moved over a hundredfold on 17 of 75 faces. Both searches share their potentials and their rules for sites, and can miss the same path. These are calculated steps on ideal slabs, and no forecast of whether or where a film grows, even where the methods agree. A rule that we built on such steps called 22 of 50 published cases of selective deposition rightly (44%), where always saying “no selectivity” gets 25."], "members": [{"member": "bare TiN(100)", "note": "Mo(CO)₆ → Mo(CO)₅* + CO*. Somewhere on its path inhibitors have moved across the face, with no barrier calculated for that. Somewhere on its path other bonds changed too, or an inhibitor was pushed up.", "r²SCAN+rVV10": -0.11, "rev-vdW-DF2": 0.3, "optB88-vdW": -0.1}, {"member": "bare W(110)", "note": "Mo(CO)₆ → Mo(CO)₅* + CO*. It's taken to have no barrier, which DFT didn't test. Somewhere on its path other bonds changed too, or an inhibitor was pushed up."}]}]}